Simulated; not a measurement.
{"formula": "La6ReI10", "space_group": "P-1", "property": "magnetic ground state among collinear orders", "method": {"name": "r²SCAN+rVV10", "program": "dft", "known_error": "On insulators without a U in our tests, it told rightly whether a magnet has a net moment or is an antiferromagnet in 124 of 135, missed measured ordered moments by 0.4 μB on average, and gave an order to 9 of 22 that really have none. Its competing phases and elements may have used any of our builds. Put on one zero, their energies agreed within 0.13 meV per atom in nine of ten, but about one magnetic run in fifty ended in another state."}, "notes": ["The moments are spins alone, and a site's is that within a sphere whose radius is about 0.4 of its atom's shortest bond.", "A label such as La1 counts that element's sites, in the structure's order.", "The values leave out spin–orbit coupling."], "caution": "Some of these results are doubtful; see the notes after them.", "values": {"magnetic_order": "antiferromagnetic", "kind_of_order_is_decided_in_this_method": true, "net_moment_μB_per_formula_unit": 0.0, "site_moments_μB": {"La1": [0.13, -0.13], "La2": [0.14, -0.14], "La3": [0.14, -0.14], "Re": [0.14, -0.14], "I4": [0.01, -0.01]}, "list_of_orders": [{"order": "the ground state's order (spins opposed in all of the La2–Re pairs at 2.84 Å, all of the La3–La3 pairs at 4.86 Å, all of the La2–La2 pairs at 4.90 Å, all of the La1–La1 pairs at 4.95 Å, all of the La2–La3 pairs at 6.64 Å and all of the La1–La2 pairs at 6.65 Å)", "energy_meV_per_magnetic_atom": -4.1}, {"order": "spins opposed in all of the La2–Re pairs at 2.84 Å, all of the La3–La3 pairs at 4.86 Å, all of the La2–La2 pairs at 4.90 Å, none of the La1–La1 pairs at 4.95 Å, all of the La2–La3 pairs at 6.64 Å and half of the La1–La2 pairs at 6.65 Å", "energy_meV_per_magnetic_atom": -2.4}, {"order": "spins opposed in all of the La2–Re pairs at 2.84 Å, none of the La3–La3 pairs at 4.86 Å, all of the La2–La2 pairs at 4.90 Å, all of the La1–La1 pairs at 4.95 Å, all of the La2–La3 pairs at 6.64 Å and half of the La1–La2 pairs at 6.65 Å", "energy_meV_per_magnetic_atom": -2.0}, {"order": "parallel spins", "energy_meV_per_magnetic_atom": 0}]}, "structure": {"cell": {"a": 8.009, "b": 10.028, "c": 10.008, "alpha": 108.58, "beta": 97.53, "gamma": 106.19}, "sites": [["La", "2i", 0.0232, 0.7052, 0.9089], ["La", "2i", 0.1147, 0.037, 0.7533], ["La", "2i", 0.3623, 0.1348, 0.174], ["Re", "1a", 0, 0, 0], ["I", "2i", 0.0904, 0.3686, 0.8146], ["I", "2i", 0.1957, 0.7245, 0.6347], ["I", "2i", 0.2772, 0.0888, 0.466], ["I", "2i", 0.3761, 0.4714, 0.2794], ["I", "2i", 0.4494, 0.8125, 0.0923]], "relaxed_in": "r²SCAN+rVV10", "starting_structure": "a guess, made by putting other elements into another crystal's structure, and relaxing or resizing it with learned potentials"}, "ground_state": {"method": "r²SCAN+rVV10", "program": "dft", "energy_above_hull_meV_per_atom": 12}, "notes_on_the_results": {"notes": ["By their coarse meshes of k-points, the list's energies can be several meV off.", "Spins are opposed in all of the La2–Re pairs at 2.84 Å and in all of the La1–Re pairs at 2.87 Å. The pairs that I bridges at over 140° are La–I–La at 6.64 Å (170 to 172°), all opposed. Each spin is spread over several atoms or lies between them. The spin density's absolute value adds up to 3.19 μB per formula unit, and the moments within atomic spheres, without their signs, to 0.99. The state that counts as parallel spins has a net moment of 3.00 μB per formula unit.", "This is the lowest state found from 26 collinear starts. The list's distances and energies, per La or Re atom, are from rougher runs with fewer k-points, on the structure relaxed from parallel spins. With the full k-points, and relaxed only where that promised a gain, this state lies 1.9 meV per La or Re atom below parallel spins. Relaxing this order promised next to no gain, so its structure is the one to which the parallel start relaxed. Most of the moment lies outside the spheres of the atoms that count as magnetic, so these energies aren't couplings between those atoms' spins. The list leaves out the starts that lost their opposed spins, or that were compared only on other k-points, and some higher states. On the structure relaxed from parallel spins, this order lies 1.9 meV per La or Re atom below them with the full k-points, and 1.9 below them with a finer mesh.", "Where a spin is spread over several atoms, as here, the gap in r²SCAN+rVV10 was typically about half of HSE06's in our tests."]}}